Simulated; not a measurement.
{"material": "P-3m1 SrMg₂N₂(0001) on Pm-3m KHgF₃(100)", "family": "junctions of semiconductors and insulators", "design": {"substrate": "KHgF3", "film": "SrMg2N2", "fit": 1}, "method": "One abrupt interface between two stoichiometric slabs in vacuum, at 0 K, with the film strained to the substrate. Indices are on the axes of each space group's standard setting. Each crystal was relaxed beforehand in r²SCAN+rVV10 in VASP. The learned potential PET-MAD ranked its faces and endings, and with D3 chose the arrangement, and but for magnetic metals and some other magnets set the film's thinning and inner displacements and each slab's far face, which DFT holds as they are. r²SCAN+rVV10 in our DFT code (PAW, 480 eV, dipole correction) relaxed up to 6 Å on each side of the interface, and the same atoms of each slab alone, for up to three pairs of endings. The values are those of the pair with the highest work of separation less the cost of its two cuts, which is the potential's less what the bare slabs gain in DFT. Band edges are those of the unstrained bulk crystals in HSE06, plus any spin–orbit shift from r²SCAN in VASP, lined up by the atoms' potentials in each slab's middle, and followed to the interface along any field there.", "check_against_measurements": {"summary": "The valence offsets were compared with published measurements on 103 pairs, whatever face was measured, and the conduction offsets on 40, many of them derived from measured gaps. They were 0.91 and 0.93 eV off (root mean square). Half of the valence offsets were within 0.38 eV, but 19 missed by over 1 eV, and the worst by 3.9 eV. Sorted afterwards, those with a face that is said to be made neutral by a partly filled plane, or with a warning of a field, did no better than predicting no change, and those with a gap of over 6 eV were about 1.2 eV off. The work and the dipole are unchecked. About a fifth of the library was added after this comparison: most of its magnets, ordered alloys and semimetals, every crystal of over 24 atoms, and those with Pr, Nd or a noble gas.", "properties": {"valence offset": {"bar": "missed, with a mean error in a change of 0.92 eV, against a bar of 0.35 and 1.76 for predicting no change", "least_change_taken_as_resolved": "0.95 eV"}, "conduction offset": {"bar": "missed, with a mean error in a change of 0.70 eV, against a bar of 0.35 and 1.42 for predicting no change", "least_change_taken_as_resolved": "0.95 eV"}}}, "warnings": ["Nothing tests how far the two crystals would react in time, or whether this interface could be grown. Other faces, endings or oxygen contents can give very different values."], "caution": "Some of these results are doubtful; see the notes after them.", "substrate": {"formula": "KHgF3", "space_group": "Pm-3m", "lattice_lengths_A": [4.51, 4.51, 4.51], "face": "(100)", "cells_in_the_ending": 1, "outer_planes_before_relaxing": "HgF₂, KF at 2.3 Å", "on_the_relaxed_bare_face": "each element's outermost atom lies at a depth of 0.0 Å for F, 0.5 Å for Hg and 2.8 Å for K", "hse06_gap_eV": 2.17, "r2scan_rvv10_gap_without_spin_orbit_coupling_eV": 1.03, "spin_orbit_coupling_included": true, "bare_ionisation_energy_eV": 6.66, "bare_electron_affinity_eV": 4.5}, "film": {"formula": "SrMg2N2", "space_group": "P-3m1", "lattice_lengths_A": [3.603, 3.603, 6.334], "face": "(0001)", "cells_in_the_ending": 1, "outer_planes_before_relaxing": "Mg, N at 0.6 Å, Sr at 2.3 Å", "on_the_relaxed_bare_face": "each element's outermost atom lies at a depth of 0.0 Å for Mg, 0.6 Å for N and 2.3 Å for Sr", "note": "The lattice lengths are the unstrained crystal's, and the bare levels the strained film's.", "hse06_gap_eV": 2.95, "r2scan_rvv10_gap_without_spin_orbit_coupling_eV": 2.42, "spin_orbit_coupling_included": true, "bare_ionisation_energy_eV": 3.97, "bare_electron_affinity_eV": 1.02}, "fit": "9 cells of SrMg₂N₂(0001) on 5 of KHgF₃(100), with [1-100] along [011], in 101.7 Å² and 260 atoms; the film is strained by +2.2% and −1.6% in the plane and +0.0% along its normal", "values": {"valence_offset_eV": 1.42, "conduction_offset_eV": 2.2, "work_of_separation_J_per_m2": 2.54, "shortest_distance_across_A": 1.87, "interface_dipole_eV": -1.28, "alignment": "staggered (type II), with the lower conduction edge in KHgF₃ and the higher valence edge in SrMg₂N₂"}, "standard_errors": {"valence_offset_eV": 0.2, "conduction_offset_eV": 0.2, "interface_dipole_eV": 0.2}, "definitions": {"valence_offset_eV": "The film's valence edge less the substrate's.", "conduction_offset_eV": "The film's conduction edge less the substrate's.", "work_of_separation_J_per_m2": "The energy to part the interface into two relaxed slabs, with the film still strained.", "shortest_distance_across_A": "The shortest distance between an atom of the substrate and one of the film.", "interface_dipole_eV": "How far joining raises the film's levels against the substrate's, from where a common vacuum level puts them.", "standard_errors": "Rough allowances for tied endings, a field in a slab, charge in r²SCAN's bands or a semimetal's gap on the k-mesh. They aren't statistical, and leave out the method's own error."}, "search": ["the learned potential PET-MAD, with D3's dispersion, relaxed 32 placings of 2 pairs of endings, and has a work of separation of 2.74 J/m² for this one", "KHgF₃ ends, before relaxing and in one cell of its face, in HgF₂, KF at 2.3 Å", "SrMg₂N₂ ends, before relaxing and in one cell of its face, in Mg, N at 0.6 Å, Sr at 2.3 Å"], "other_endings": [], "bonding": "shortest distance across 1.87 Å (Mg–F, the film's atom first); contacts within 1.17 times their covalent radii and 0.7 Å of both atoms' shortest: Mg–F 13.8 per nm² at 1.87–2.07 Å, N–Hg 4.9 per nm² at 2.10–2.17 Å, Mg–Hg 1.0 per nm² at 2.60 Å, Sr–F 1.0 per nm² at 2.63 Å", "structure": {"cell_A": [[4.51, 4.51, 0.0], [-13.531, 9.02, 0.0], [0.0, 0.0, 51.84]], "symbols": "K F Hg F F K F Hg F F K F Hg F F K F Hg F F K F Hg F F K F Hg F F K F Hg F F K F Hg F F K F Hg F F K F Hg F F K F Hg F F K F Hg F F K F Hg F F K F Hg F F K F Hg F F K F Hg F F K F Hg F F K F Hg F F K F Hg F F K F Hg F F K F Hg F F K F Hg F F K F Hg F F K F Hg F F K F Hg F F Mg N Sr N Mg Mg N Sr N Mg Mg N Sr N Mg Mg N Sr N Mg Mg N Sr N Mg Mg N Sr N Mg Mg N Sr N Mg Mg N Sr N Mg Mg N Sr N Mg Mg N Sr N Mg Mg N Sr N Mg Mg N Sr N Mg Mg N Sr N Mg Mg N Sr N Mg Mg N Sr N Mg Mg N Sr N Mg Mg N Sr N Mg Mg N Sr N Mg Mg N Sr N Mg Mg N Sr N Mg Mg N Sr N Mg Mg N Sr N Mg Mg N Sr N Mg Mg N Sr N Mg Mg N Sr N Mg Mg N Sr N Mg Mg N Sr N Mg", "substrate_atoms": 125, "positions_from_the_learned_potential_A": [[-9.14, 8.71, 6.87], [-6.89, 11.99, 6.51], [-6.96, 11.18, 8.59], [-9.21, 10.93, 8.27], [-7.27, 8.96, 9.12], [-9.3, 9.03, 10.92], [-6.29, 11.26, 10.76], [-6.77, 11.28, 12.99], [-9.02, 11.28, 12.99], [-6.77, 9.02, 12.99], [-9.02, 9.02, 15.24], [-6.77, 11.28, 15.24], [-6.77, 11.28, 17.5], [-9.02, 11.28, 17.5], [-6.77, 9.02, 17.5], [-9.02, 9.02, 19.75], [-6.77, 11.28, 19.75], [-6.77, 11.28, 22.01], [-9.02, 11.28, 22.01], [-6.77, 9.02, 22.01], [-9.11, 9.0, 23.53], [-5.94, 11.16, 24.27], [-6.47, 11.14, 26.27], [-9.14, 11.82, 27.83], [-8.6, 9.85, 25.88], [-4.63, 4.2, 6.87], [-2.38, 7.48, 6.51], [-2.45, 6.67, 8.59], [-4.7, 6.42, 8.27], [-2.76, 4.45, 9.12], [-4.79, 4.52, 10.92], [-1.78, 6.75, 10.76], [-2.26, 6.77, 12.99], [-4.51, 6.77, 12.99], [-2.26, 4.51, 12.99], [-4.51, 4.51, 15.24], [-2.26, 6.77, 15.24], [-2.26, 6.77, 17.5], [-4.51, 6.77, 17.5], [-2.26, 4.51, 17.5], [-4.51, 4.51, 19.75], [-2.26, 6.77, 19.75], [-2.26, 6.77, 22.01], [-4.51, 6.77, 22.01], [-2.26, 4.51, 22.01], [-4.55, 4.4, 23.84], [-2.27, 7.28, 24.4], [-2.15, 6.75, 26.5], [-4.76, 7.27, 26.0], [-2.88, 4.59, 25.77], [-4.63, 8.71, 6.87], [-6.89, 7.48, 6.51], [-6.96, 6.67, 8.59], [-9.21, 6.42, 8.27], [-2.76, 8.96, 9.12], [-4.79, 9.03, 10.92], [-6.29, 6.75, 10.76], [-6.77, 6.77, 12.99], [-9.02, 6.77, 12.99], [-6.77, 4.51, 12.99], [-4.51, 9.02, 15.24], [-6.77, 6.77, 15.24], [-6.77, 6.77, 17.5], [-9.02, 6.77, 17.5], [-6.77, 4.51, 17.5], [-4.51, 9.02, 19.75], [-6.77, 6.77, 19.75], [-6.77, 6.77, 22.01], [-9.02, 6.77, 22.01], [-6.77, 4.51, 22.01], [-4.45, 8.86, 23.91], [-6.99, 7.6, 24.38], [-7.23, 7.76, 26.47], [-8.09, 5.42, 26.37], [-5.36, 4.38, 26.35], [-9.14, 13.22, 6.87], [2.13, 2.97, 6.51], [2.06, 2.16, 8.59], [-0.19, 1.91, 8.27], [-11.78, 8.96, 9.12], [4.23, 4.52, 10.92], [-10.8, 11.26, 10.76], [2.26, 2.26, 12.99], [-0.0, 2.26, 12.99], [-11.28, 9.02, 12.99], [0.0, 0.0, 15.24], [2.26, 2.26, 15.24], [2.26, 2.26, 17.5], [-0.0, 2.26, 17.5], [-11.28, 9.02, 17.5], [0.0, 0.0, 19.75], [2.26, 2.26, 19.75], [2.26, 2.26, 22.01], [-0.0, 2.26, 22.01], [-11.28, 9.02, 22.01], [-0.24, 0.25, 23.99], [-11.08, 10.84, 24.3], [-11.0, 10.61, 26.43], [0.07, 2.32, 25.89], [-12.34, 8.55, 25.93], [-0.12, 4.2, 6.87], [-2.38, 2.97, 6.51], [-2.45, 2.16, 8.59], [-0.19, 6.42, 8.27], [1.76, 4.45, 9.12], [-0.28, 4.52, 10.92], [-1.78, 2.24, 10.76], [-2.26, 2.26, 12.99], [-0.0, 6.77, 12.99], [2.26, 4.51, 12.99], [-0.0, 4.51, 15.24], [-2.26, 2.26, 15.24], [-2.26, 2.26, 17.5], [-0.0, 6.77, 17.5], [2.26, 4.51, 17.5], [-0.0, 4.51, 19.75], [-2.26, 2.26, 19.75], [-2.26, 2.26, 22.01], [-0.0, 6.77, 22.01], [2.26, 4.51, 22.01], [0.21, 4.2, 23.96], [-2.22, 2.12, 24.32], [-2.4, 2.33, 26.47], [-0.02, 5.6, 25.96], [2.6, 4.19, 25.93], [-10.21, 10.44, 45.33], [-8.21, 9.94, 44.74], [-9.72, 8.43, 42.97], [-10.25, 10.41, 41.19], [-8.24, 9.92, 40.63], [-10.26, 10.4, 38.98], [-8.24, 9.91, 38.42], [-9.75, 8.4, 36.64], [-10.25, 10.4, 34.86], [-8.24, 9.92, 34.3], [-10.27, 10.36, 32.64], [-8.27, 9.91, 32.03], [-9.86, 8.27, 30.18], [-10.62, 9.82, 28.4], [-8.59, 9.86, 27.82], [0.81, 3.93, 45.33], [2.82, 3.43, 44.74], [1.3, 1.91, 42.97], [0.77, 3.89, 41.19], [2.79, 3.4, 40.63], [0.77, 3.89, 38.98], [2.79, 3.4, 38.42], [1.28, 1.89, 36.64], [0.77, 3.89, 34.86], [2.79, 3.4, 34.3], [0.74, 3.89, 32.62], [2.8, 3.38, 32.12], [1.3, 1.88, 30.32], [0.89, 3.93, 28.77], [2.8, 4.08, 27.79], [-0.19, 0.42, 45.33], [-11.72, 8.94, 44.74], [-8.72, 11.94, 42.97], [-0.23, 0.38, 41.19], [-11.74, 8.91, 40.63], [-0.23, 0.38, 38.98], [-11.75, 8.91, 38.42], [-8.75, 11.91, 36.64], [-0.23, 0.38, 34.86], [-11.74, 8.91, 34.3], [-0.26, 0.4, 32.64], [-11.77, 8.87, 32.08], [-8.91, 11.95, 30.37], [-0.29, 0.66, 28.86], [-12.24, 8.64, 27.87], [-1.7, 6.43, 45.33], [0.31, 5.93, 44.74], [-1.2, 4.42, 42.97], [-1.73, 6.4, 41.19], [0.28, 5.91, 40.63], [-1.74, 6.39, 38.98], [0.28, 5.9, 38.42], [-1.23, 4.39, 36.64], [-1.74, 6.39, 34.86], [0.28, 5.91, 34.3], [-1.71, 6.37, 32.66], [0.27, 5.92, 32.11], [-1.34, 4.24, 30.16], [-1.88, 6.04, 28.48], [0.09, 5.59, 27.85], [-2.7, 2.92, 45.33], [-0.69, 2.42, 44.74], [2.31, 5.42, 42.97], [-2.73, 2.89, 41.19], [-0.72, 2.4, 40.63], [-2.74, 2.88, 38.98], [-0.72, 2.4, 38.42], [2.28, 5.4, 36.64], [-2.74, 2.89, 34.86], [-0.72, 2.4, 34.3], [-2.76, 2.9, 32.65], [-0.74, 2.41, 32.13], [2.2, 5.48, 30.32], [-3.16, 2.77, 28.42], [0.02, 2.38, 27.77], [-4.2, 8.94, 45.33], [-2.19, 8.44, 44.74], [-3.71, 6.92, 42.97], [-4.24, 8.9, 41.19], [-2.22, 8.41, 40.63], [-4.24, 8.9, 38.98], [-2.22, 8.41, 38.42], [-3.73, 6.9, 36.64], [-4.24, 8.9, 34.86], [-2.22, 8.41, 34.3], [-4.26, 8.89, 32.62], [-2.21, 8.4, 32.14], [-3.64, 6.82, 30.37], [-4.03, 8.9, 28.92], [-6.73, 4.7, 27.67], [-5.2, 5.43, 45.33], [-3.2, 4.93, 44.74], [-4.71, 3.42, 42.97], [-5.24, 5.39, 41.19], [-3.23, 4.9, 40.63], [-5.25, 5.39, 38.98], [-3.23, 4.9, 38.42], [-4.74, 3.39, 36.64], [-5.24, 5.39, 34.86], [-3.23, 4.9, 34.3], [-5.23, 5.36, 32.65], [-3.21, 4.89, 32.12], [-4.88, 3.36, 30.18], [-5.21, 5.55, 28.84], [-3.73, 4.65, 27.58], [-6.71, 11.44, 45.33], [-9.21, 6.43, 44.74], [-6.21, 9.43, 42.97], [-6.74, 11.41, 41.19], [-9.24, 6.41, 40.63], [-6.75, 11.4, 38.98], [-9.24, 6.41, 38.42], [-6.24, 9.41, 36.64], [-6.75, 11.41, 34.86], [-9.24, 6.41, 34.3], [-6.75, 11.37, 32.61], [-9.26, 6.42, 32.09], [-6.25, 9.23, 30.19], [-6.67, 11.02, 28.35], [-9.1, 6.08, 27.97], [-7.71, 7.94, 45.33], [-5.7, 7.44, 44.74], [-7.22, 5.92, 42.97], [-7.74, 7.9, 41.19], [-5.73, 7.41, 40.63], [-7.75, 7.9, 38.98], [-5.73, 7.41, 38.42], [-7.24, 5.9, 36.64], [-7.75, 7.9, 34.86], [-5.73, 7.41, 34.3], [-7.78, 7.91, 32.64], [-5.75, 7.41, 32.14], [-7.18, 5.89, 30.42], [-7.95, 7.87, 28.44], [-4.86, 7.35, 27.86]], "relaxed_positions_A": [[-9.14, 8.71, 6.87], [-6.89, 11.99, 6.51], [-6.96, 11.18, 8.59], [-9.21, 10.93, 8.27], [-7.27, 8.96, 9.12], [-9.3, 9.03, 10.92], [-6.29, 11.26, 10.76], [-6.77, 11.28, 12.99], [-9.02, 11.28, 12.99], [-6.77, 9.02, 12.99], [-9.02, 9.02, 15.24], [-6.77, 11.28, 15.24], [-6.77, 11.28, 17.5], [-9.02, 11.28, 17.5], [-6.77, 9.02, 17.5], [-9.02, 9.02, 19.75], [-6.77, 11.28, 19.75], [-6.77, 11.28, 22.01], [-9.02, 11.28, 22.01], [-6.77, 9.02, 22.01], [-9.11, 8.99, 23.56], [-5.96, 11.15, 24.25], [-6.46, 11.13, 26.26], [-9.15, 11.84, 27.76], [-8.59, 9.87, 25.86], [-4.63, 4.2, 6.87], [-2.38, 7.48, 6.51], [-2.45, 6.67, 8.59], [-4.7, 6.42, 8.27], [-2.76, 4.45, 9.12], [-4.79, 4.52, 10.92], [-1.78, 6.75, 10.76], [-2.26, 6.77, 12.99], [-4.51, 6.77, 12.99], [-2.26, 4.51, 12.99], [-4.51, 4.51, 15.24], [-2.26, 6.77, 15.24], [-2.26, 6.77, 17.5], [-4.51, 6.77, 17.5], [-2.26, 4.51, 17.5], [-4.51, 4.51, 19.75], [-2.26, 6.77, 19.75], [-2.26, 6.77, 22.01], [-4.51, 6.77, 22.01], [-2.26, 4.51, 22.01], [-4.59, 4.4, 23.87], [-2.3, 7.28, 24.37], [-2.18, 6.74, 26.47], [-4.79, 7.29, 26.0], [-2.88, 4.59, 25.74], [-4.63, 8.71, 6.87], [-6.89, 7.48, 6.51], [-6.96, 6.67, 8.59], [-9.21, 6.42, 8.27], [-2.76, 8.96, 9.12], [-4.79, 9.03, 10.92], [-6.29, 6.75, 10.76], [-6.77, 6.77, 12.99], [-9.02, 6.77, 12.99], [-6.77, 4.51, 12.99], [-4.51, 9.02, 15.24], [-6.77, 6.77, 15.24], [-6.77, 6.77, 17.5], [-9.02, 6.77, 17.5], [-6.77, 4.51, 17.5], [-4.51, 9.02, 19.75], [-6.77, 6.77, 19.75], [-6.77, 6.77, 22.01], [-9.02, 6.77, 22.01], [-6.77, 4.51, 22.01], [-4.45, 8.87, 23.95], [-7.0, 7.58, 24.35], [-7.24, 7.75, 26.44], [-8.09, 5.42, 26.36], [-5.37, 4.37, 26.33], [-9.14, 13.22, 6.87], [2.13, 2.97, 6.51], [2.06, 2.16, 8.59], [-0.19, 1.91, 8.27], [-11.78, 8.96, 9.12], [4.23, 4.52, 10.92], [-10.8, 11.26, 10.76], [2.26, 2.26, 12.99], [0.0, 2.26, 12.99], [-11.28, 9.02, 12.99], [0.0, 0.0, 15.24], [2.26, 2.26, 15.24], [2.26, 2.26, 17.5], [0.0, 2.26, 17.5], [-11.28, 9.02, 17.5], [0.0, 0.0, 19.75], [2.26, 2.26, 19.75], [2.26, 2.26, 22.01], [0.0, 2.26, 22.01], [-11.28, 9.02, 22.01], [-0.23, 0.25, 24.01], [-11.07, 10.86, 24.27], [-11.0, 10.62, 26.42], [0.08, 2.31, 25.88], [-12.29, 8.55, 25.89], [-0.12, 4.2, 6.87], [-2.38, 2.97, 6.51], [-2.45, 2.16, 8.59], [-0.19, 6.42, 8.27], [1.76, 4.45, 9.12], [-0.28, 4.52, 10.92], [-1.78, 2.24, 10.76], [-2.26, 2.26, 12.99], [0.0, 6.77, 12.99], [2.26, 4.51, 12.99], [0.0, 4.51, 15.24], [-2.26, 2.26, 15.24], [-2.26, 2.26, 17.5], [0.0, 6.77, 17.5], [2.26, 4.51, 17.5], [0.0, 4.51, 19.75], [-2.26, 2.26, 19.75], [-2.26, 2.26, 22.01], [0.0, 6.77, 22.01], [2.26, 4.51, 22.01], [0.27, 4.17, 24.03], [-2.19, 2.11, 24.29], [-2.39, 2.34, 26.44], [-0.02, 5.66, 25.93], [2.58, 4.18, 25.9], [-10.21, 10.44, 45.33], [-8.2, 9.94, 44.74], [-9.72, 8.42, 42.97], [-10.25, 10.4, 41.19], [-8.23, 9.91, 40.63], [-10.25, 10.4, 38.98], [-8.24, 9.91, 38.42], [-9.74, 8.4, 36.64], [-10.25, 10.4, 34.86], [-8.23, 9.91, 34.3], [-10.26, 10.36, 32.64], [-8.27, 9.9, 32.02], [-9.85, 8.29, 30.21], [-10.62, 9.82, 28.4], [-8.59, 9.87, 27.81], [0.81, 3.92, 45.33], [2.82, 3.42, 44.74], [1.31, 1.91, 42.97], [0.78, 3.89, 41.19], [2.79, 3.4, 40.63], [0.77, 3.88, 38.98], [2.79, 3.39, 38.42], [1.28, 1.88, 36.64], [0.77, 3.88, 34.86], [2.79, 3.4, 34.3], [0.75, 3.89, 32.62], [2.8, 3.38, 32.1], [1.3, 1.87, 30.32], [0.9, 3.93, 28.74], [2.8, 4.1, 27.76], [-0.19, 0.41, 45.33], [-11.71, 8.93, 44.74], [-8.72, 11.93, 42.97], [-0.22, 0.38, 41.19], [-11.74, 8.91, 40.63], [-0.23, 0.37, 38.98], [-11.74, 8.91, 38.42], [-8.74, 11.91, 36.64], [-0.23, 0.37, 34.86], [-11.74, 8.91, 34.3], [-0.25, 0.4, 32.64], [-11.76, 8.86, 32.06], [-8.89, 11.95, 30.37], [-0.28, 0.66, 28.85], [-12.23, 8.63, 27.85], [-1.69, 6.43, 45.33], [0.32, 5.93, 44.74], [-1.2, 4.41, 42.97], [-1.73, 6.39, 41.19], [0.29, 5.9, 40.63], [-1.73, 6.39, 38.98], [0.28, 5.9, 38.42], [-1.23, 4.39, 36.64], [-1.73, 6.39, 34.86], [0.29, 5.9, 34.3], [-1.71, 6.36, 32.65], [0.28, 5.91, 32.1], [-1.32, 4.24, 30.16], [-1.89, 6.05, 28.45], [0.09, 5.6, 27.83], [-2.69, 2.92, 45.33], [-0.69, 2.42, 44.74], [2.31, 5.41, 42.97], [-2.73, 2.88, 41.19], [-0.72, 2.39, 40.63], [-2.74, 2.88, 38.98], [-0.72, 2.39, 38.42], [2.28, 5.39, 36.64], [-2.73, 2.88, 34.86], [-0.72, 2.39, 34.3], [-2.76, 2.89, 32.65], [-0.73, 2.41, 32.12], [2.2, 5.47, 30.32], [-3.14, 2.77, 28.39], [0.02, 2.37, 27.76], [-4.2, 8.93, 45.33], [-2.19, 8.43, 44.74], [-3.7, 6.92, 42.97], [-4.23, 8.9, 41.19], [-2.22, 8.41, 40.63], [-4.24, 8.89, 38.98], [-2.22, 8.4, 38.42], [-3.73, 6.89, 36.64], [-4.24, 8.89, 34.86], [-2.22, 8.41, 34.3], [-4.25, 8.88, 32.62], [-2.2, 8.4, 32.13], [-3.63, 6.81, 30.36], [-4.04, 8.9, 28.92], [-6.74, 4.69, 27.67], [-5.2, 5.42, 45.33], [-3.19, 4.92, 44.74], [-4.71, 3.41, 42.97], [-5.24, 5.39, 41.19], [-3.22, 4.9, 40.63], [-5.24, 5.38, 38.98], [-3.22, 4.9, 38.42], [-4.73, 3.39, 36.64], [-5.24, 5.39, 34.86], [-3.22, 4.9, 34.3], [-5.22, 5.36, 32.65], [-3.21, 4.88, 32.11], [-4.86, 3.36, 30.19], [-5.22, 5.54, 28.83], [-3.74, 4.64, 27.56], [-6.7, 11.44, 45.33], [-9.21, 6.43, 44.74], [-6.21, 9.42, 42.97], [-6.74, 11.4, 41.19], [-9.24, 6.4, 40.63], [-6.75, 11.4, 38.98], [-9.24, 6.4, 38.42], [-6.24, 9.4, 36.64], [-6.74, 11.4, 34.86], [-9.24, 6.4, 34.3], [-6.75, 11.37, 32.62], [-9.26, 6.41, 32.08], [-6.25, 9.24, 30.21], [-6.68, 11.05, 28.35], [-9.09, 6.09, 27.98], [-7.71, 7.93, 45.33], [-5.7, 7.43, 44.74], [-7.21, 5.92, 42.97], [-7.74, 7.89, 41.19], [-5.73, 7.4, 40.63], [-7.75, 7.89, 38.98], [-5.73, 7.4, 38.42], [-7.24, 5.89, 36.64], [-7.75, 7.89, 34.86], [-5.73, 7.4, 34.3], [-7.77, 7.9, 32.64], [-5.74, 7.4, 32.13], [-7.18, 5.88, 30.42], [-7.94, 7.87, 28.43], [-4.89, 7.35, 27.87]], "largest_force_eV_per_A": 0.023}, "notes_on_the_results": {"warnings": ["The slab of KHgF₃ carries a field, by which its levels are put 0.16 eV lower at the interface than in its middle. The values are less sure for that.", "In r²SCAN's narrower gaps the two crystals' bands overlap, so charge that passes between them may make the offsets too small.", "The joined cell has rearranged, moving an atom of F in KHgF₃ by 2.1 Å, and another search could end elsewhere.", "The crystals have begun to react or mix, and the values include that. These atoms have lost at least half of their shortest bonds to their own crystal, and are bonded to the other: 3 F of KHgF₃ (from Hg to Mg).", "In the joined cell, through much of the slab of KHgF₃, some distances between neighbours have changed by about 0.5 Å beyond any strain, so it may no longer have the structure that is named."]}, "run_times": ["structure search with the learned potential PET-MAD and D3 (260 atoms): 1,025 s on 16 vCPUs (AMD EPYC).", "r²SCAN+rVV10 potentials and edges of a bulk crystal in our DFT code, 2 runs (5 atoms): 4 to 6 s each on 16 vCPUs (AMD EPYC).", "HSE06 band edges of a bulk crystal in our DFT code, 2 runs (5 atoms): 9 to 11 s each on 16 vCPUs (Intel Xeon).", "r²SCAN+rVV10 relaxation of a slab in our DFT code, 3 runs (125 to 260 atoms): 156 to 1,970 s each on 16 vCPUs (AMD EPYC).", "r²SCAN+rVV10 single point of a slab in our DFT code, 3 runs (125 to 260 atoms): 123 to 511 s each on 16 vCPUs (AMD EPYC, Intel Xeon)."]}